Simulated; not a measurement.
{"series": "Ordered monolayers: R = 1H,1H,2H,2H-perfluorohexyl; bare Al(111); 2.42 molecules per nm²", "what_changes": "the head", "about": "These values are gathered from the members' own records, and the series may have further members that aren't given here. A pair of members is compared in the methods that have both. The methods disagree on it if two put it in opposite orders, each by more than any stated margin, and it's otherwise too close to tell if one is within that margin. Signs are counted likewise. A percentage is null where the mean size is within the margin. Agreement between methods doesn't show that they're right.", "quantities": [{"quantity": "the energy of the equation, per molecule, in eV", "methods_and_checks": ["Plane-wave PAW DFT in VASP 6.6.1, at 0 K with no vibrations. rev-vdW-DF2 relaxed the structures, and r²SCAN+rVV10, optB88-vdW and BEEF-vdW are single points on those. This slab is thin: in single points with six more planes, three layers bound 0.05 to 0.14 eV (3 to 4%) more weakly, and their changes of work function were up to 0.1 eV (8%) more negative. These calculations missed our marks against measured monolayers, as their changes of work function are off by 69 to 87%, mostly too negative, and their energies are unchecked. A second, harder search of 55 random layers found a packing over 0.1 eV lower for 3 of them, by up to 0.3 eV (16%). It moved their changes of work function, which depend strongly on the packing, by about 0.14 eV (12%) on average, and by up to 1.6 eV."], "members": [{"member": "R–COOH → RCOO* + ½ H₂", "rev-vdW-DF2": -2.19, "r²SCAN+rVV10": -2.28, "optB88-vdW": -2.54, "BEEF-vdW": -2.15}, {"member": "R–PO(OH)₂ → RPO₃H* + ½ H₂", "rev-vdW-DF2": -2.81, "r²SCAN+rVV10": -2.88, "optB88-vdW": -3.19, "BEEF-vdW": -2.71}, {"member": "R–SH → RS* + ½ H₂", "rev-vdW-DF2": -1.53, "r²SCAN+rVV10": -1.54, "optB88-vdW": -1.78, "BEEF-vdW": -1.44}], "agreement": {"margin": 0.1, "all methods": {"on_each_member's_sign": {"agree": 3, "disagree": 0}, "on_each_pair's_order": {"agree": 3, "disagree": 0}}, "r²SCAN+rVV10 against rev-vdW-DF2": {"on_each_member's_sign": {"agree": 3, "disagree": 0}, "on_each_pair's_order": {"agree": 3, "disagree": 0}, "mean_difference": -0.0567, "mean_absolute_difference_as_percent_of_the_mean_size": 2.6, "mean_absolute_difference_in_changes_between_members_as_percent_of_their_mean_size": 6.2}, "optB88-vdW against rev-vdW-DF2": {"on_each_member's_sign": {"agree": 3, "disagree": 0}, "on_each_pair's_order": {"agree": 3, "disagree": 0}, "mean_difference": -0.327, "mean_absolute_difference_as_percent_of_the_mean_size": 15.0, "mean_absolute_difference_in_changes_between_members_as_percent_of_their_mean_size": 10.2}, "BEEF-vdW against rev-vdW-DF2": {"on_each_member's_sign": {"agree": 3, "disagree": 0}, "on_each_pair's_order": {"agree": 3, "disagree": 0}, "mean_difference": 0.0767, "mean_absolute_difference_as_percent_of_the_mean_size": 3.5, "mean_absolute_difference_in_changes_between_members_as_percent_of_their_mean_size": 4.7}}}, {"quantity": "the change of work function, in eV", "methods_and_checks": ["Plane-wave PAW DFT in VASP 6.6.1, at 0 K with no vibrations. rev-vdW-DF2 relaxed the structures, and r²SCAN+rVV10, optB88-vdW and BEEF-vdW are single points on those. This slab is thin: in single points with six more planes, three layers bound 0.05 to 0.14 eV (3 to 4%) more weakly, and their changes of work function were up to 0.1 eV (8%) more negative. These calculations missed our marks against measured monolayers, as their changes of work function are off by 69 to 87%, mostly too negative, and their energies are unchecked. A second, harder search of 55 random layers found a packing over 0.1 eV lower for 3 of them, by up to 0.3 eV (16%). It moved their changes of work function, which depend strongly on the packing, by about 0.14 eV (12%) on average, and by up to 1.6 eV."], "members": [{"member": "R–COOH → RCOO* + ½ H₂", "rev-vdW-DF2": -0.77, "r²SCAN+rVV10": -0.87, "optB88-vdW": -0.75, "BEEF-vdW": -0.7}, {"member": "R–PO(OH)₂ → RPO₃H* + ½ H₂", "rev-vdW-DF2": -0.69, "r²SCAN+rVV10": -0.77, "optB88-vdW": -0.67, "BEEF-vdW": -0.62}, {"member": "R–SH → RS* + ½ H₂", "rev-vdW-DF2": -0.57, "r²SCAN+rVV10": -0.63, "optB88-vdW": -0.54, "BEEF-vdW": -0.5}], "agreement": {"margin": 0.3, "all methods": {"on_each_member's_sign": {"agree": 3, "disagree": 0}, "on_each_pair's_order": {"agree": 0, "disagree": 0, "too_close_to_tell": 3}}, "r²SCAN+rVV10 against rev-vdW-DF2": {"on_each_member's_sign": {"agree": 3, "disagree": 0}, "on_each_pair's_order": {"agree": 0, "disagree": 0, "too_close_to_tell": 3}, "mean_difference": -0.08, "mean_absolute_difference_as_percent_of_the_mean_size": 11.8, "mean_absolute_difference_in_changes_between_members_as_percent_of_their_mean_size": null}, "optB88-vdW against rev-vdW-DF2": {"on_each_member's_sign": {"agree": 3, "disagree": 0}, "on_each_pair's_order": {"agree": 0, "disagree": 0, "too_close_to_tell": 3}, "mean_difference": 0.0233, "mean_absolute_difference_as_percent_of_the_mean_size": 3.4, "mean_absolute_difference_in_changes_between_members_as_percent_of_their_mean_size": null}, "BEEF-vdW against rev-vdW-DF2": {"on_each_member's_sign": {"agree": 3, "disagree": 0}, "on_each_pair's_order": {"agree": 0, "disagree": 0, "too_close_to_tell": 3}, "mean_difference": 0.07, "mean_absolute_difference_as_percent_of_the_mean_size": 10.3, "mean_absolute_difference_in_changes_between_members_as_percent_of_their_mean_size": null}}}]}